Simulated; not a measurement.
{"property": "cleavage with guests", "host": "Cu", "host_structure": "fcc", "plane": "(1 0 0)", "guest": "Sc on Cu sites", "coverage": "3.92 per nm², which is 1 in 4 of the plane's own cells", "series": ["The cleavage of fcc Cu on (1 0 0), with guests on Cu sites, 1 in 4 cells", "The cleavage of fcc Cu on (1 0 0), with Sc on Cu sites"], "definition": "The guests lie in an ordered sheet at the cut. The work of separation is the energy to part the crystal at a cut, per unit area, and so is the sum of the two new faces' energies. The rigid one moves the two sides apart with no atom relaxed, and the traction is its slope with the opening. The relaxed work's change for each guest is the guest's energy on the new face less that in the crystal, which is the segregation energy in Rice and Wang's theory of embrittlement. A negative one weakens the crystal. The number of guests is fixed, as in a fast fracture, and every cell is neutral. The relaxed work takes them from their lowest form in the crystal to their lowest on a face, and the rigid one parts the crystal as it has relaxed around them. The rigid values are those of one cut. The cut one layer further along, or one that leaves the guests on the other half, can be weaker. Other defects of the same atoms in the crystal, such as an interstitial guest beside a vacancy, weren't searched, and may be lower. The z axis is the plane's normal, so a slab's upper face is (1 0 0).", "method": "r²SCAN in VASP 6.6.1 (a patched build), on 32 sites that are 14.3 Å thick, in a cell of 5.05 × 5.05 Å, with about 12.5 Å of vacuum once they're apart. The learned potential PET-MAD ranked the plane's cuts, of which r²SCAN's lowest was taken, and searched the clean faces for a reconstruction in this cell. It then relaxed the guest from the faces' outermost Cu sites, and from each sort of Cu site in the crystal, in 22 relaxations. r²SCAN relaxed the lowest forms, and every value and structure here is DFT's. In the crystal the plane's lattice and the cell's lean were held, and its height relaxed on the coarser mesh, so the traction at no opening isn't quite zero. Moments were tried with the guest in the crystal and on a face. Proposed forms in which a layer peels off, or a whole dense plane of a clean face slides onto other sites, were left out, since in a metastable crystal they begin another phase. The slab's middle, with 8 of its atoms, was held as in the crystal. The rest was relaxed on 36 k-points, and the energy is on 121 k-points, with Methfessel–Paxton smearing of 0.3 eV and, where its faces differ, a dipole correction. A relaxation had that only if the slab has a gap and its two vacuum levels differ by over 1 eV. The closed cell has the same points in the plane, and its cut was opened by lengthening its third vector, with fewer points along that as it opens, which can move the curve's tail by up to 3% of the work. All values are from plane waves to 600 eV and the PAW datasets Cu_GW and Sc_sv_GW. Stresses were corrected for the basis's Pulay stress. The clean cells were run without spin. PBEsol, RPBE and r²SCAN+rVV10 repeated the key energies, and the traction at r²SCAN's peak, as single points on its structures, strained to their own lattices, but for r²SCAN+rVV10, which is on r²SCAN's. The other functionals had the starting moments of r²SCAN's magnetic states, and tried no others. Bader's charges are from critic2. Neighbours are listed out to 3.08 Å, or to 1.22 times the nearest one's distance if that is more, and gaps are those on the k-mesh. There is no spin–orbit coupling, zero-point motion or temperature.", "known_errors": "On the cases calculated so far, the main method missed its check against published measurements, most of them taken from abstracts or at second hand: against solutes' measured enthalpies of segregation to elements' surfaces, the sign was right in 63 of 69. The size was off by 85% (0.33 eV) at the median of 30, and typically 1.7 times the measured one, and the order was right in 87% of the pairs whose measurements differ by over 30%. In a few tests, a finer k-mesh, a thicker slab or single points in a second code, our DFT code, moved a guest's change in the relaxed work by about 0.01 eV, or under 1% of its cell's work. A harder search of 9 random cases moved none by over 0.01 eV. Those forms are included, but a face, or a guest on a site, may have a lower one too. The changes in the rigid work and the traction depend far more on the guest's form, and on how it lies to the cut: with N in AlN, two equally low forms give the first as 0.0 and −1.0 eV. ", "change_in_the_relaxed_work_eV_per_guest": {"r2SCAN": -0.65, "PBEsol": -0.61, "RPBE": -0.28, "r2SCAN+rVV10": -0.73}, "agreement_on_that_change": "The methods agree on the sign. They span 0.45 eV, or 79% of their mean size.", "change_in_the_relaxed_work_percent": {"r2SCAN": -11.7, "PBEsol": -10.5, "RPBE": -6.6, "r2SCAN+rVV10": -11.2}, "change_in_the_rigid_work_eV_per_guest": {"r2SCAN": -0.13, "PBEsol": -0.14, "RPBE": 0.06, "r2SCAN+rVV10": -0.19}, "change_in_the_peak_traction_percent": {"r2SCAN": -6.9, "PBEsol": -7.5, "RPBE": -4.8, "r2SCAN+rVV10": -7.2}, "agreement_on_the_traction's_change": "The methods agree on the sign. They span 2.7 percentage points, or 41% of their mean size.", "relaxed_work_of_separation_J_per_m2": {"with_guests": {"r2SCAN": 3.07, "PBEsol": 3.26, "RPBE": 2.32, "r2SCAN+rVV10": 3.61}, "clean": {"r2SCAN": 3.48, "PBEsol": 3.64, "RPBE": 2.49, "r2SCAN+rVV10": 4.07}}, "peak_traction_GPa": {"with_guests": {"r2SCAN": 21.9, "PBEsol": 23.1, "RPBE": 17.4, "r2SCAN+rVV10": 23.4}, "clean": {"r2SCAN": 23.5, "PBEsol": 24.9, "RPBE": 18.2, "r2SCAN+rVV10": 25.2}}, "cut": {"bonds_broken_in_the_cell": "16 Cu–Cu of 2.53 Å", "outermost_atoms": "4 Cu on both faces", "gap_between_its_atomic_planes_ang": 1.79}, "perfect_crystal_r2SCAN": {"space_group": "Fm-3m (225)", "conventional_cell_to_which_the_indices_refer": {"a_ang": 3.573}, "atoms": [{"element": "Cu", "neighbours_ang": "12 Cu at 2.527", "bader_charge_e": 0.0}]}, "guest_in_the_crystal_r2SCAN": {"distance_from_the_cut's_middle_ang": 0.96, "neighbours_ang": "4 Cu at 2.527, 8 Cu at 2.647", "bader_charge_e": 1.48, "expansion_along_the_normal_ang": 0.29, "starts_on_the_coarser_mesh": [{"start": "one of the search's", "ended": "as the one given"}], "structure": {"cell_ang": [[5.053, 0.0, 0.0], [0.0, 5.053, 0.0], [0.0, 0.0, 14.584]], "atoms_ang": ["Cu 1.293 1.293 1.003", "Cu 2.527 2.527 2.854", "Cu 3.796 3.796 4.591", "Cu 5.053 5.053 6.381", "Cu 6.311 6.311 8.170", "Cu 7.580 7.580 9.907", "Cu 8.814 8.814 11.758", "Cu 1.293 3.761 1.003", "Cu 2.527 5.053 2.795", "Cu 3.796 6.311 4.591", "Cu 5.053 7.580 6.381", "Cu 6.311 8.849 8.170", "Cu 7.580 10.107 9.967", "Cu 8.814 11.399 11.758", "Cu 10.107 12.634 13.673", "Cu 3.761 1.293 1.003", "Cu 5.053 2.527 2.795", "Cu 6.311 3.796 4.591", "Cu 7.580 5.053 6.381", "Cu 8.849 6.311 8.170", "Cu 10.107 7.580 9.967", "Cu 11.399 8.814 11.758", "Cu 12.634 10.107 13.673", "Cu 3.761 3.761 1.003", "Cu 5.053 5.053 2.760", "Cu 6.311 6.311 4.591", "Cu 7.580 7.580 6.381", "Cu 8.849 8.849 8.170", "Cu 10.107 10.107 10.001", "Cu 11.399 11.399 11.758", "Cu 12.634 12.634 13.673", "Sc 10.107 10.107 13.673"]}}, "guest_on_a_face_r2SCAN": {"face": "upper", "height_over_the_host's_outermost_atom_ang": 0.49, "neighbours_ang": "1 Cu at 2.583, 2 Cu at 2.608, 1 Cu at 2.625, 2 Cu at 2.867, 2 Cu at 2.972", "bader_charge_e": 1.5, "work_function_eV": {"upper_face": 3.41, "lower_face": 4.53}, "starts_on_the_coarser_mesh": [{"start": "one of the search's", "ended": "as the one given"}], "structure": {"cell_ang": [[5.053, 0.0, 0.0], [0.0, 5.053, 0.0], [0.0, 0.0, 25.0]], "atoms_ang": ["Cu 1.265 1.265 6.295", "Cu 2.527 2.527 8.027", "Cu 3.791 3.791 9.820", "Cu 5.053 5.054 11.610", "Cu 6.317 6.317 13.397", "Cu 7.577 7.580 15.180", "Cu 8.851 8.850 16.963", "Cu 1.265 3.789 6.295", "Cu 2.527 5.054 8.024", "Cu 3.791 6.316 9.820", "Cu 5.053 7.580 11.610", "Cu 6.317 8.844 13.397", "Cu 7.576 10.107 15.181", "Cu 8.851 11.365 16.963", "Cu 10.051 12.634 18.662", "Cu 3.789 1.265 6.295", "Cu 5.054 2.527 8.024", "Cu 6.316 3.791 9.820", "Cu 7.580 5.054 11.610", "Cu 8.844 6.317 13.397", "Cu 10.111 7.580 15.181", "Cu 11.361 8.854 16.988", "Cu 12.707 10.107 18.661", "Cu 3.789 3.789 6.295", "Cu 5.054 5.054 8.024", "Cu 6.316 6.316 9.820", "Cu 7.580 7.580 11.610", "Cu 8.844 8.844 13.397", "Cu 10.109 10.107 15.194", "Cu 11.361 11.360 16.988", "Cu 12.587 12.634 18.801", "Sc 10.202 10.107 19.292"]}}, "clean_slab_r2SCAN": {"work_function_eV": 4.56, "largest_move_from_the_crystal's_sites_ang": 0.03}, "rigid_opening_with_guests_r2SCAN": {"columns": ["opening_ang", "energy_J_per_m2", "traction_GPa"], "rows": ["0 | 0.0 | -0.06", "0.25 | 0.222 | 15.8", "0.45 | 0.599 | 20.8", "0.65 | 1.032 | 21.9", "0.9 | 1.561 | 20.2", "1.4 | 2.389 | 13.0", "2.2 | 3.065 | 4.92", "apart | 3.43 | –"]}, "rigid_opening_clean_r2SCAN": {"columns": ["opening_ang", "energy_J_per_m2", "traction_GPa"], "rows": ["0 | 0.0 | 0.1", "0.25 | 0.249 | 17.7", "0.45 | 0.664 | 22.7", "0.58 | 0.967 | 23.5", "0.65 | 1.13 | 23.3", "0.9 | 1.684 | 20.7", "1.4 | 2.515 | 12.8", "2.2 | 3.167 | 4.8", "apart | 3.513 | –"]}, "run_times": ["r²SCAN relaxation of the crystal, in VASP (1 atoms): 227 s on 16 vCPUs (AMD EPYC).", "a search of cuts and their faces on the learned potential PET-MAD (8 atoms): 60 s on 16 vCPUs (AMD EPYC).", "r²SCAN relaxation of a slab, in VASP (8 atoms): 139 s on 16 vCPUs (AMD EPYC).", "r²SCAN relaxation of a slab, from a shake, in VASP (8 atoms): 301 s on 16 vCPUs (AMD EPYC).", "a search of faces in a wider cell on the learned potential PET-MAD (32 atoms): 388 s on 16 vCPUs (AMD EPYC).", "r²SCAN relaxation of a slab, in VASP, 2 runs (32 atoms): 767 to 868 s each on 32 vCPUs (AMD EPYC, Intel Xeon).", "r²SCAN relaxation of a slab, from a shake, in VASP (32 atoms): 2,096 s on 32 vCPUs (AMD EPYC).", "a search of a guest's sites on the learned potential PET-MAD (32 atoms): 78 s on 16 vCPUs (Intel Xeon).", "r²SCAN single point of the closed cell, in VASP, 3 runs (32 atoms): 682 to 865 s each on 32 vCPUs (AMD EPYC).", "r²SCAN single point of a slab, in VASP, 4 runs (32 atoms): 613 to 2,974 s each on 32 vCPUs (AMD EPYC).", "r²SCAN single point of a partly opened cut, in VASP, 13 runs (32 atoms): 439 to 800 s each on 32 vCPUs (AMD EPYC, Intel Xeon).", "PBEsol relaxation of the crystal, in VASP (1 atoms): 38 s on 16 vCPUs (AMD EPYC).", "PBEsol single point of the closed cell, in VASP, 2 runs (32 atoms): 482 to 721 s each on 32 vCPUs (AMD EPYC).", "PBEsol single point of a slab, in VASP, 4 runs (32 atoms): 492 to 931 s each on 32 vCPUs (AMD EPYC, Intel Xeon).", "PBEsol single point of a partly opened cut, in VASP, 2 runs (32 atoms): 432 to 446 s each on 32 vCPUs (AMD EPYC).", "RPBE relaxation of the crystal, in VASP (1 atoms): 43 s on 16 vCPUs (AMD EPYC).", "RPBE single point of the closed cell, in VASP, 2 runs (32 atoms): 410 to 539 s each on 32 vCPUs (AMD EPYC).", "RPBE single point of a slab, in VASP, 4 runs (32 atoms): 596 to 1,321 s each on 32 vCPUs (AMD EPYC, Intel Xeon).", "RPBE single point of a partly opened cut, in VASP, 2 runs (32 atoms): 307 to 610 s each on 32 vCPUs (AMD EPYC, Intel Xeon).", "r²SCAN+rVV10 single point of the closed cell, in VASP, 2 runs (32 atoms): 829 to 935 s each on 32 vCPUs (AMD EPYC, Intel Xeon).", "r²SCAN+rVV10 single point of a slab, in VASP, 4 runs (32 atoms): 971 to 2,490 s each on 32 vCPUs (AMD EPYC, Intel Xeon).", "r²SCAN+rVV10 single point of a partly opened cut, in VASP, 2 runs (32 atoms): 863 to 972 s each on 32 vCPUs (AMD EPYC).", "r²SCAN trial of moments, in VASP, 2 runs (32 atoms): 749 to 2,162 s each on 32 vCPUs (AMD EPYC, Intel Xeon).", "r²SCAN relaxation of the crystal with its guest, in VASP (32 atoms): 870 s on 32 vCPUs (AMD EPYC)."]}